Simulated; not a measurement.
{"property": "nucleation of a metal on a surface: a small cluster, flat against heaped", "metal": "Rh", "atoms": 3, "substrate": "bare TaC(100)", "series": ["Rh clusters on bare TaC(100), by the number of atoms", "Clusters of 3 atoms on bare TaC(100), by the metal", "Clusters of 3 Rh atoms, by the substrate"], "slab": "The slab was cut from the bulk crystal, with 4 atomic layers. The lowest 2 are held at the bulk's places. Its cell has 104 atoms. ", "method": "Plane-wave PAW DFT, with a dipole correction, a 3×3 k-mesh and 0.15 eV of Gaussian smearing, from which the energies are extrapolated to none. r²SCAN+rVV10 (cutoff 450 eV) chose the structures. RPBE (420 eV) and PBEsol (420 eV) relaxed those again wherever they give a value, with no wider search. All are on r²SCAN+rVV10's lattice. In the DFT code each final energy had a search for lower electronic states with collinear spins, which doesn't try every magnetic order. There is no spin–orbit, zero-point or thermal term, and no vibrations were calculated. The free atom is in each method's lowest state, which needn't be the real atom's.", "search": "The learned potentials PET-MAD-S v1.6.0 and PET-OMat-S v1.0.0 (with D3) and a third one relaxed 370 random, grown and altered starts, and any that split or came within 4.3 Å of its periodic image was dropped. r²SCAN+rVV10 at 450 eV on a 2×2 k-mesh shifted off Γ began to relax 18 of their low structures, and went on with 4, of which 2 had the full settings. A potential also chose some of the relaxations' steps, but every structure here ends on DFT's own forces (at most 0.06 eV/Å, or 0.08 in the other relaxed methods).", "definitions": "A cluster is heaped if an atom sits on top of others, or stands over 1.2 Å above one and clearly further from the slab, so an upright one counts. Any other is called flat, and can be tilted, puckered or even three-dimensional. Either may be a saddle. One under which a bond of the slab has parted counts apart, as reacted. Reactions, alloying and defects weren't searched for. But for their difference, the energies are of the lower of flat and heaped, and a positive binding is a gain.", "known_errors": "This method missed our own marks against measurements. In r²SCAN+rVV10, dimers' binding on metals had a median error of 47% (0.09 eV; always guessing the measured median gives 34%), too strong in 6 of 14, with the right sign in 10 of 11 changes over 0.1 eV. Lone atoms' binding, nearly all on metals, had a median error of 26% (0.53 eV; always guessing the measured median gives 15%), too strong in 21 of 26, with the right sign in 48 of 62 changes over 0.1 eV. Whether the flat cluster of six is the lower gave the observed wetting in 50 of 59 pairs, and wrongly said 'wets' in 9 and 'does not wet' in 0, while guessing that metals alone are wetted gets 50. No nitride, silica or passivated face was among these. A search of twice the effort from another seed, on 25 random pairs of this sort, ended over 0.1 eV lower for 8 of 129 structures and as much higher for 1 (by at most 1.2 eV, or 11% of that one's binding against free atoms). It found 6 forms that the first hadn't, and missed 3. With a denser mesh (and a metal one layer thicker) or a wider sheet, the binding per atom of 12 clusters of four against free atoms moved by at most 0.09 eV (2%). Heaped less flat moved by at most 0.11 eV (10% of its mean size), but for one case whose new search missed the lowest heap, by 2.0 eV.", "energies_eV": {"heaped less flat, for the whole cluster (positive if flat is lower)": {"r²SCAN+rVV10": 1.97, "RPBE": 1.58, "PBEsol": 2.1}, "binding per atom, against lone adatoms": {"r²SCAN+rVV10": 0.44, "RPBE": 0.31, "PBEsol": 0.44}, "binding of the last atom, against a lone adatom": {"r²SCAN+rVV10": 0.68, "RPBE": 0.49, "PBEsol": 0.68}, "energy per atom over the bulk metal": {"r²SCAN+rVV10": 0.62, "RPBE": 0.44, "PBEsol": 0.63}, "binding per atom, against free atoms": {"r²SCAN+rVV10": 5.16, "RPBE": 4.55, "PBEsol": 6.04}}, "agreement_on_the_sign": {"heaped less flat, for the whole cluster (positive if flat is lower)": "all 3 methods agree", "binding per atom, against lone adatoms": "all 3 methods agree"}, "structures_in_r²SCAN+rVV10": {"surface_cell_ang": [[11.35, 0.0], [0.0, 11.35]], "flat": {"shape": "a line", "raised_atoms": 0, "distances_between_neighbours_ang": [2.66, 2.66], "each_atom's_nearest_in_the_slab_ang": ["C 1.92", "C 1.89", "C 1.92"], "heights_over_the_clean_slab's_highest_atom_but_H_ang": [1.72, 1.72, 1.72], "largest_move_of_a_slab_atom_but_H_ang": 0.16, "bader_charge_e": -1.13, "atoms'_Hirshfeld_moments_muB": [0.0, 0.0, 0.0], "moment_of_the_cell_muB": 0.0, "work_function_eV": 3.7, "binding_within_the_cluster_lifted_off_and_frozen_eV": 3.35, "binding_of_that_frozen_cluster_to_the_slab_eV": 12.14, "distance_to_its_periodic_image_ang": 7.5, "atoms_from_its_middle_ang": ["Rh 1.49 2.21 0.00", "Rh 0.00 0.00 0.00", "Rh -1.49 -2.21 0.00"], "nearest_slab_atoms_ang": ["C 0.00 0.00 -1.89", "C 1.77 2.65 -1.85", "C -1.77 -2.65 -1.85", "Ta -2.27 -0.40 -1.79", "Ta 2.27 0.40 -1.79", "Ta 0.50 -2.25 -1.79", "Ta -0.50 2.25 -1.79", "Ta 3.97 3.08 -1.88", "Ta -3.97 -3.08 -1.88", "Ta 1.33 4.85 -1.88", "Ta -1.33 -4.85 -1.88"]}, "heaped": {"shape": "planar", "raised_atoms": 1, "distances_between_neighbours_ang": [2.46, 2.46, 2.72], "each_atom's_nearest_in_the_slab_ang": ["Ta 4.15", "C 1.93", "C 1.93"], "heights_over_the_clean_slab's_highest_atom_but_H_ang": [3.79, 1.73, 1.73], "largest_move_of_a_slab_atom_but_H_ang": 0.19, "bader_charge_e": -0.93, "atoms'_Hirshfeld_moments_muB": [1.3, 0.1, 0.1], "moment_of_the_cell_muB": 1.1, "work_function_eV": 3.94, "binding_within_the_cluster_lifted_off_and_frozen_eV": 5.39, "binding_of_that_frozen_cluster_to_the_slab_eV": 8.14, "distance_to_its_periodic_image_ang": 9.2, "atoms_from_its_middle_ang": ["Rh -0.01 -0.01 1.37", "Rh -1.13 0.76 -0.69", "Rh 1.14 -0.75 -0.69"], "nearest_slab_atoms_ang": ["C -1.33 0.90 -2.60", "C 1.34 -0.88 -2.60", "Ta -0.91 -1.36 -2.45", "Ta 0.92 1.37 -2.45", "Ta 1.77 -3.08 -2.53", "Ta -1.76 3.09 -2.53", "Ta -3.52 0.45 -2.53", "Ta 3.53 -0.44 -2.53"]}}, "lone_adatom": {"binding_against_the_free_atom_eV": {"r²SCAN+rVV10": 4.73, "RPBE": 4.23, "PBEsol": 5.6}, "in_r²SCAN+rVV10": {"each_atom's_nearest_in_the_slab_ang": ["C 1.88"], "heights_over_the_clean_slab's_highest_atom_but_H_ang": [1.7], "largest_move_of_a_slab_atom_but_H_ang": 0.19, "bader_charge_e": -0.43, "atoms'_Hirshfeld_moments_muB": [0.0], "moment_of_the_cell_muB": 0.0, "work_function_eV": 3.48}}, "free_atom's_unpaired_electrons": {"r²SCAN+rVV10": 3.0, "RPBE": 3.0, "PBEsol": 3.0}, "bulk_metal_cohesive_energy_eV": {"r²SCAN+rVV10": 5.79, "RPBE": 4.99, "PBEsol": 6.68}, "clean_slab_in_r²SCAN+rVV10": {"work_function_eV": 3.57}, "other_runs": "Those of the lone adatom, the clean slab and the other references are in this pair's record of two atoms, and each smaller cluster's in its own.", "run_times": ["relaxations with a learned potential, and not DFT, 4 runs (107 atoms): 1 to 16 s each on one shared H100.", "search for a cluster's structures on the learned potential PET-MAD-S v1.6.0 (107 atoms): 598 s on 8 vCPUs (AMD EPYC).", "search for a cluster's structures on the learned potential PET-OMat-S v1.0.0 (107 atoms): 394 s on 8 vCPUs (AMD EPYC).", "r²SCAN+rVV10 points of a first look at a cluster, in the DFT code, 8 runs (107 atoms): 177 to 562 s each on 16 vCPUs (AMD EPYC, Intel Xeon).", "r²SCAN+rVV10 points of a first look at a cluster (first steps chosen on PET-MAD-S v1.6.0, corrected to them), in the DFT code, 5 runs (107 atoms): 216 to 456 s each on 16 vCPUs (AMD EPYC, Intel Xeon).", "r²SCAN+rVV10 points of a first look at a cluster (first steps chosen on PET-OMat-S v1.0.0, corrected to them), in the DFT code, 5 runs (107 atoms): 210 to 491 s each on 16 vCPUs (AMD EPYC, Intel Xeon).", "r²SCAN+rVV10 points that relax a cluster, with the search for lower states (first steps chosen on PET-MAD-S v1.6.0, corrected to them), in the DFT code, 2 runs (107 atoms): 527 to 721 s each on 32 vCPUs (AMD EPYC).", "RPBE points that relax a cluster, with the search for lower states (first steps chosen on PET-MAD-S v1.6.0, corrected to them), in the DFT code, 2 runs (107 atoms): 384 to 390 s each on 32 vCPUs (AMD EPYC, Intel Xeon).", "PBEsol points that relax a cluster, with the search for lower states (first steps chosen on PET-MAD-S v1.6.0, corrected to them), in the DFT code, 2 runs (107 atoms): 385 to 456 s each on 32 vCPUs (AMD EPYC, Intel Xeon).", "r²SCAN+rVV10 single points of a cluster lifted off its slab, with the search for lower states, in the DFT code, 2 runs (3 atoms): 377 to 482 s each on 8 vCPUs (AMD EPYC, Intel Xeon)."]}